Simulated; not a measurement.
{"material": "C2/c LiTa₃O₈(010) on P-31m Li₂ZrF₆(10-10)", "family": "junctions of semiconductors and insulators", "design": {"substrate": "Li2ZrF6", "film": "LiTa3O8", "fit": 1}, "method": "One abrupt interface between two stoichiometric slabs in vacuum, at 0 K, with the film strained to the substrate. Indices are on the axes of each space group's standard setting. Each crystal was relaxed beforehand in r²SCAN+rVV10 in VASP. The learned potential PET-MAD ranked its faces and endings, and with D3 chose the arrangement, and but for magnetic metals and some other magnets set the film's thinning and inner displacements and each slab's far face, which DFT holds as they are. r²SCAN+rVV10 in our DFT code (PAW, 480 eV, dipole correction) relaxed up to 6 Å on each side of the interface, and the same atoms of each slab alone, for up to three pairs of endings. The values are those of the pair with the highest work of separation less the cost of its two cuts, which is the potential's less what the bare slabs gain in DFT. Band edges are those of the unstrained bulk crystals in HSE06, plus any spin–orbit shift from r²SCAN in VASP, lined up by the atoms' potentials in each slab's middle, and followed to the interface along any field there.", "check_against_measurements": {"summary": "The valence offsets were compared with published measurements on 103 pairs, whatever face was measured, and the conduction offsets on 40, many of them derived from measured gaps. They were 0.91 and 0.93 eV off (root mean square). Half of the valence offsets were within 0.38 eV, but 19 missed by over 1 eV, and the worst by 3.9 eV. Sorted afterwards, those with a face that is said to be made neutral by a partly filled plane, or with a warning of a field, did no better than predicting no change, and those with a gap of over 6 eV were about 1.2 eV off. The work and the dipole are unchecked. About a fifth of the library was added after this comparison: most of its magnets, ordered alloys and semimetals, every crystal of over 24 atoms, and those with Pr, Nd or a noble gas.", "properties": {"valence offset": {"bar": "missed, with a mean error in a change of 0.92 eV, against a bar of 0.35 and 1.76 for predicting no change", "least_change_taken_as_resolved": "0.95 eV"}, "conduction offset": {"bar": "missed, with a mean error in a change of 0.70 eV, against a bar of 0.35 and 1.42 for predicting no change", "least_change_taken_as_resolved": "0.95 eV"}}}, "warnings": ["Nothing tests how far the two crystals would react in time, or whether this interface could be grown. Other faces, endings or oxygen contents can give very different values."], "substrate": {"formula": "Li2ZrF6", "space_group": "P-31m", "lattice_lengths_A": [4.905, 4.905, 4.611], "face": "(10-10)", "cells_in_the_ending": 1, "outer_planes_before_relaxing": "LiF₂, ZrF₂ at 1.4 Å, LiF₂ at 2.8 Å", "on_the_relaxed_bare_face": "each element's outermost atom lies at a depth of 0.0 Å for F, 0.2 Å for Li and 1.4 Å for Zr", "hse06_gap_eV": 8.98, "r2scan_rvv10_gap_without_spin_orbit_coupling_eV": 7.45, "spin_orbit_coupling_included": true, "bare_ionisation_energy_eV": 10.41, "bare_electron_affinity_eV": 1.42}, "film": {"formula": "LiTa3O8", "space_group": "C2/c", "lattice_lengths_A": [9.385, 11.5, 5.027], "face": "(010)", "cells_in_the_ending": 1, "outer_planes_before_relaxing": "O₄, LiTa at 0.4 Å, Ta₂O₂ at 1.4 Å, O₂ at 1.7 Å", "on_the_relaxed_bare_face": "each element's outermost atom lies at a depth of 0.0 Å for O, 0.4 Å for Li and 0.8 Å for Ta", "note": "The lattice lengths are the unstrained crystal's, and the bare levels the strained film's.", "hse06_gap_eV": 4.91, "r2scan_rvv10_gap_without_spin_orbit_coupling_eV": 3.9, "spin_orbit_coupling_included": true, "bare_ionisation_energy_eV": 8.72, "bare_electron_affinity_eV": 3.82}, "fit": "1 cell of LiTa₃O₈(010) on 2 of Li₂ZrF₆(10-10), with [001] along [1-210], in 45.2 Å² and 186 atoms; the film is strained by −1.3% and −2.8% in the plane and +1.8% along its normal", "values": {"valence_offset_eV": 3.13, "conduction_offset_eV": -0.95, "work_of_separation_J_per_m2": 1.39, "shortest_distance_across_A": 1.92, "interface_dipole_eV": 1.44, "alignment": "straddling (type I), with the lower conduction edge in LiTa₃O₈ and the higher valence edge in LiTa₃O₈"}, "standard_errors": {}, "definitions": {"valence_offset_eV": "The film's valence edge less the substrate's.", "conduction_offset_eV": "The film's conduction edge less the substrate's.", "work_of_separation_J_per_m2": "The energy to part the interface into two relaxed slabs, with the film still strained.", "shortest_distance_across_A": "The shortest distance between an atom of the substrate and one of the film.", "interface_dipole_eV": "How far joining raises the film's levels against the substrate's, from where a common vacuum level puts them."}, "search": ["the learned potential PET-MAD, with D3's dispersion, relaxed 32 placings, and has a work of separation of 1.42 J/m² for this one", "Li₂ZrF₆ ends, before relaxing and in one cell of its face, in LiF₂, ZrF₂ at 1.4 Å, LiF₂ at 2.8 Å", "LiTa₃O₈ ends, before relaxing and in one cell of its face, in O₄, LiTa at 0.4 Å, Ta₂O₂ at 1.4 Å, O₂ at 1.7 Å"], "other_endings": [], "bonding": "shortest distance across 1.92 Å (O–Li, the film's atom first); contacts within 1.17 times their covalent radii and 0.7 Å of both atoms' shortest: O–Li 8.8 per nm² at 1.92–2.05 Å, Ta–F 4.4 per nm² at 2.20 Å", "structure": {"cell_A": [[0.0, 4.905, 0.0], [-9.221, 0.0, 0.0], [0.0, 0.0, 57.6]], "symbols": "F F Li Zr F F Li F F F F Li Zr F F Li F F F F Li Zr F F Li F F F F Li Zr F F Li F F F F Li Zr F F Li F F F F Li Zr F F Li F F F F Li Zr F F Li F F F F Li Zr F F Li F F F F Li Zr F F Li F F F F Li Zr F F Li F F O O O O Ta Li Ta Ta O O O O O O O O Ta Ta Li Ta O O O O O O O O Ta Li Ta Ta O O O O O O O O Ta Ta Li Ta O O O O O O O O Ta Li Ta Ta O O O O O O O O Ta Ta Li Ta O O O O O O O O Ta Li Ta Ta O O O O O O O O Ta Ta Li Ta O O O O", "substrate_atoms": 90, "positions_from_the_learned_potential_A": [[-3.39, 0.96, 7.11], [-1.23, 3.94, 7.11], [-4.61, 2.46, 7.27], [-2.31, 0.0, 8.5], [-1.07, 1.6, 8.53], [-3.54, 3.3, 8.53], [-4.61, 2.46, 10.0], [-1.13, 4.09, 9.94], [-3.49, 0.81, 9.94], [-3.49, 3.27, 11.39], [-1.12, 1.64, 11.39], [-4.61, 4.91, 11.38], [-2.31, 2.45, 12.81], [-1.11, 4.09, 12.81], [-3.5, 0.82, 12.81], [-4.61, 0.0, 14.23], [-1.11, 1.63, 14.23], [-3.5, 3.27, 14.23], [-3.5, 0.82, 15.64], [-1.11, 4.09, 15.64], [-4.61, 2.45, 15.64], [-2.31, 4.91, 17.06], [-1.11, 1.64, 17.06], [-3.5, 3.27, 17.06], [-4.61, 2.45, 18.48], [-1.11, 4.09, 18.48], [-3.5, 0.82, 18.48], [-3.5, 3.27, 19.89], [-1.11, 1.63, 19.89], [-4.61, 4.91, 19.89], [-2.31, 2.45, 21.31], [-1.11, 4.09, 21.31], [-3.5, 0.82, 21.31], [-4.61, 0.0, 22.74], [-1.12, 1.64, 22.73], [-3.48, 3.26, 22.74], [-3.51, 0.82, 24.22], [-1.12, 4.1, 24.16], [-4.61, 2.46, 24.16], [-2.26, 4.9, 25.58], [-1.14, 1.65, 25.53], [-3.5, 3.29, 25.6], [-4.6, 2.46, 27.01], [-1.12, 4.1, 26.98], [-3.55, 0.76, 27.1], [-8.0, 0.96, 7.11], [-5.84, 3.94, 7.11], [-0.0, 2.46, 7.27], [-6.92, 0.0, 8.5], [-5.68, 1.6, 8.53], [-8.15, 3.3, 8.53], [-0.0, 2.46, 10.0], [-5.74, 4.09, 9.94], [-8.1, 0.81, 9.94], [-8.1, 3.27, 11.39], [-5.73, 1.64, 11.39], [-0.0, 4.91, 11.38], [-6.92, 2.45, 12.81], [-5.73, 4.09, 12.81], [-8.11, 0.82, 12.81], [0.0, 0.0, 14.23], [-5.73, 1.63, 14.23], [-8.11, 3.27, 14.23], [-8.11, 0.82, 15.64], [-5.73, 4.09, 15.64], [0.0, 2.45, 15.64], [-6.92, 4.91, 17.06], [-5.73, 1.64, 17.06], [-8.11, 3.27, 17.06], [0.0, 2.45, 18.48], [-5.73, 4.09, 18.48], [-8.11, 0.82, 18.48], [-8.11, 3.27, 19.89], [-5.73, 1.63, 19.89], [0.0, 4.91, 19.89], [-6.92, 2.45, 21.31], [-5.73, 4.09, 21.31], [-8.11, 0.82, 21.31], [-0.0, 0.0, 22.69], [-5.74, 1.64, 22.75], [-8.1, 3.27, 22.73], [-8.1, 0.81, 24.16], [-5.71, 4.09, 24.22], [-9.22, 2.46, 24.14], [-6.95, 0.01, 25.58], [-5.72, 1.63, 25.6], [-8.08, 3.26, 25.53], [-9.22, 2.46, 27.06], [-5.67, 4.15, 27.1], [-8.09, 0.82, 26.98], [-5.77, 4.11, 50.49], [-3.42, 0.81, 50.49], [-8.11, 1.13, 50.44], [-1.09, 3.79, 50.43], [-9.21, 2.46, 49.72], [-4.6, 2.46, 50.09], [-6.71, 0.09, 49.3], [-2.49, 4.83, 49.3], [-7.99, 3.48, 48.79], [-1.22, 1.45, 48.79], [-5.87, 1.71, 48.8], [-3.33, 3.21, 48.8], [-3.32, 0.77, 47.65], [-5.88, 4.15, 47.64], [-1.16, 3.93, 47.52], [-8.05, 1.0, 47.52], [-2.48, 2.39, 47.17], [-6.72, 2.53, 47.17], [-4.6, 0.01, 46.35], [-9.21, 0.01, 46.29], [-1.14, 1.57, 46.07], [-8.06, 3.36, 46.07], [-3.56, 3.22, 45.91], [-5.65, 1.7, 45.91], [-1.06, 4.15, 44.7], [-8.15, 0.77, 44.7], [-3.5, 0.85, 44.48], [-5.7, 4.06, 44.48], [-4.6, 2.46, 44.35], [-9.21, 2.46, 44.25], [-2.17, 4.9, 43.4], [-7.04, 0.02, 43.4], [-3.38, 3.29, 43.09], [-5.83, 1.63, 43.08], [-1.28, 1.6, 42.96], [-7.92, 3.32, 42.96], [-7.93, 0.87, 41.8], [-1.28, 4.05, 41.8], [-5.83, 4.09, 41.67], [-3.38, 0.84, 41.67], [-7.04, 2.47, 41.35], [-2.17, 2.45, 41.35], [-9.21, 0.01, 40.5], [-4.6, 0.01, 40.4], [-5.71, 1.61, 40.28], [-3.5, 3.31, 40.28], [-8.15, 3.22, 40.06], [-1.06, 1.7, 40.05], [-5.67, 4.15, 38.85], [-3.54, 0.77, 38.85], [-8.11, 0.85, 38.63], [-1.09, 4.06, 38.63], [-9.21, 2.46, 38.5], [-4.6, 2.46, 38.4], [-6.78, 4.9, 37.55], [-2.43, 0.02, 37.55], [-7.99, 3.29, 37.24], [-1.22, 1.63, 37.23], [-5.89, 1.6, 37.11], [-3.31, 3.32, 37.11], [-3.32, 0.87, 35.95], [-5.89, 4.05, 35.95], [-1.22, 4.09, 35.82], [-7.99, 0.84, 35.82], [-2.43, 2.47, 35.5], [-6.78, 2.45, 35.5], [-4.6, 0.01, 34.65], [-9.21, 0.01, 34.55], [-1.1, 1.61, 34.43], [-8.11, 3.31, 34.43], [-3.54, 3.22, 34.21], [-5.67, 1.7, 34.2], [-1.04, 4.14, 33.0], [-8.16, 0.78, 33.0], [-3.49, 0.86, 32.79], [-5.72, 4.05, 32.79], [-4.61, 2.46, 32.63], [-9.21, 2.46, 32.52], [-2.15, 4.91, 31.72], [-7.06, 0.01, 31.72], [-3.4, 3.34, 31.39], [-5.8, 1.58, 31.39], [-1.3, 1.63, 31.26], [-7.91, 3.29, 31.26], [-7.93, 0.82, 30.1], [-1.28, 4.1, 30.1], [-5.8, 4.05, 29.99], [-3.4, 0.87, 29.99], [-7.09, 2.45, 29.62], [-2.12, 2.47, 29.62], [-9.21, 0.01, 28.73], [-4.6, 0.01, 28.87], [-5.68, 1.57, 28.51], [-3.53, 3.35, 28.51], [-8.09, 3.26, 28.4], [-1.12, 1.66, 28.41]], "relaxed_positions_A": [[-3.39, 0.96, 7.11], [-1.23, 3.94, 7.11], [-4.61, 2.46, 7.27], [-2.31, 0.0, 8.5], [-1.07, 1.6, 8.53], [-3.54, 3.3, 8.53], [-4.61, 2.46, 10.0], [-1.13, 4.09, 9.94], [-3.49, 0.81, 9.94], [-3.49, 3.27, 11.39], [-1.12, 1.64, 11.39], [-4.61, 4.91, 11.38], [-2.31, 2.45, 12.81], [-1.11, 4.09, 12.81], [-3.5, 0.82, 12.81], [-4.61, 0.0, 14.23], [-1.11, 1.63, 14.23], [-3.5, 3.27, 14.23], [-3.5, 0.82, 15.64], [-1.11, 4.09, 15.64], [-4.61, 2.45, 15.64], [-2.31, 4.91, 17.06], [-1.11, 1.64, 17.06], [-3.5, 3.27, 17.06], [-4.61, 2.45, 18.48], [-1.11, 4.09, 18.48], [-3.5, 0.82, 18.48], [-3.5, 3.27, 19.89], [-1.11, 1.63, 19.89], [-4.61, 4.91, 19.89], [-2.31, 2.45, 21.31], [-1.11, 4.09, 21.31], [-3.5, 0.82, 21.31], [-4.61, 0.0, 22.76], [-1.11, 1.64, 22.72], [-3.49, 3.27, 22.73], [-3.5, 0.82, 24.2], [-1.12, 4.1, 24.15], [-4.61, 2.45, 24.17], [-2.26, 4.9, 25.58], [-1.14, 1.65, 25.53], [-3.5, 3.29, 25.59], [-4.61, 2.46, 27.0], [-1.12, 4.09, 26.96], [-3.56, 0.76, 27.08], [-8.0, 0.96, 7.11], [-5.84, 3.94, 7.11], [-0.0, 2.46, 7.27], [-6.92, 0.0, 8.5], [-5.68, 1.6, 8.53], [-8.15, 3.3, 8.53], [-0.0, 2.46, 10.0], [-5.74, 4.09, 9.94], [-8.1, 0.81, 9.94], [-8.1, 3.27, 11.39], [-5.73, 1.64, 11.39], [-0.0, 4.91, 11.38], [-6.92, 2.45, 12.81], [-5.73, 4.09, 12.81], [-8.11, 0.82, 12.81], [0.0, 0.0, 14.23], [-5.73, 1.63, 14.23], [-8.11, 3.27, 14.23], [-8.11, 0.82, 15.64], [-5.73, 4.09, 15.64], [0.0, 2.45, 15.64], [-6.92, 4.91, 17.06], [-5.73, 1.64, 17.06], [-8.11, 3.27, 17.06], [0.0, 2.45, 18.48], [-5.73, 4.09, 18.48], [-8.11, 0.82, 18.48], [-8.11, 3.27, 19.89], [-5.73, 1.63, 19.89], [0.0, 4.91, 19.89], [-6.92, 2.45, 21.31], [-5.73, 4.09, 21.31], [-8.11, 0.82, 21.31], [0.0, 0.0, 22.71], [-5.73, 1.64, 22.73], [-8.11, 3.27, 22.72], [-8.09, 0.81, 24.15], [-5.72, 4.09, 24.2], [-9.22, 2.45, 24.15], [-6.95, 0.01, 25.58], [-5.72, 1.62, 25.59], [-8.08, 3.26, 25.53], [-9.22, 2.46, 27.08], [-5.66, 4.15, 27.08], [-8.1, 0.82, 26.96], [-5.78, 4.11, 50.51], [-3.43, 0.81, 50.51], [-8.11, 1.13, 50.45], [-1.09, 3.79, 50.45], [-9.21, 2.46, 49.73], [-4.6, 2.46, 50.11], [-6.72, 0.09, 49.32], [-2.49, 4.83, 49.32], [-7.99, 3.48, 48.81], [-1.22, 1.44, 48.81], [-5.88, 1.71, 48.81], [-3.33, 3.21, 48.81], [-3.32, 0.77, 47.66], [-5.89, 4.15, 47.66], [-1.17, 3.93, 47.53], [-8.05, 1.0, 47.53], [-2.49, 2.39, 47.18], [-6.72, 2.52, 47.18], [-4.6, 0.01, 46.37], [-9.22, 0.01, 46.3], [-1.14, 1.56, 46.08], [-8.07, 3.36, 46.09], [-3.56, 3.22, 45.92], [-5.65, 1.69, 45.92], [-1.06, 4.15, 44.72], [-8.15, 0.76, 44.72], [-3.51, 0.85, 44.49], [-5.71, 4.06, 44.49], [-4.61, 2.46, 44.37], [-9.21, 2.46, 44.27], [-2.17, 4.9, 43.42], [-7.04, 0.02, 43.42], [-3.38, 3.29, 43.1], [-5.83, 1.63, 43.1], [-1.28, 1.6, 42.97], [-7.93, 3.32, 42.97], [-7.93, 0.87, 41.81], [-1.28, 4.05, 41.81], [-5.83, 4.08, 41.68], [-3.38, 0.83, 41.69], [-7.04, 2.47, 41.37], [-2.17, 2.45, 41.37], [-9.21, 0.01, 40.52], [-4.6, 0.01, 40.42], [-5.71, 1.61, 40.29], [-3.5, 3.31, 40.29], [-8.15, 3.21, 40.07], [-1.06, 1.7, 40.07], [-5.67, 4.15, 38.86], [-3.54, 0.76, 38.86], [-8.12, 0.85, 38.64], [-1.1, 4.06, 38.64], [-9.22, 2.46, 38.52], [-4.6, 2.46, 38.42], [-6.78, 4.9, 37.57], [-2.43, 0.02, 37.57], [-7.99, 3.29, 37.25], [-1.22, 1.63, 37.25], [-5.89, 1.6, 37.12], [-3.32, 3.32, 37.12], [-3.32, 0.87, 35.96], [-5.9, 4.05, 35.96], [-1.22, 4.08, 35.83], [-7.99, 0.83, 35.84], [-2.43, 2.47, 35.52], [-6.78, 2.45, 35.52], [-4.6, 0.01, 34.67], [-9.22, 0.01, 34.57], [-1.1, 1.61, 34.44], [-8.11, 3.31, 34.44], [-3.54, 3.21, 34.22], [-5.67, 1.7, 34.22], [-1.05, 4.14, 33.01], [-8.16, 0.77, 33.01], [-3.49, 0.86, 32.79], [-5.73, 4.05, 32.78], [-4.61, 2.46, 32.65], [-9.22, 2.46, 32.56], [-2.15, 4.9, 31.72], [-7.06, 0.02, 31.72], [-3.4, 3.33, 31.4], [-5.81, 1.59, 31.4], [-1.3, 1.61, 31.26], [-7.91, 3.3, 31.26], [-7.92, 0.83, 30.09], [-1.29, 4.09, 30.09], [-5.8, 4.05, 29.98], [-3.42, 0.86, 29.98], [-7.09, 2.45, 29.62], [-2.13, 2.46, 29.62], [-9.22, 0.0, 28.74], [-4.61, 0.0, 28.85], [-5.69, 1.57, 28.5], [-3.52, 3.35, 28.5], [-8.08, 3.27, 28.4], [-1.13, 1.65, 28.4]], "largest_force_eV_per_A": 0.009}, "notes_on_the_results": {"warnings": ["In the slab of LiTa₃O₈, the elements' potentials have shifted from the bulk's by amounts that differ by 0.27 eV, and their mean places its edges."]}, "run_times": ["structure search with the learned potential PET-MAD and D3 (186 atoms): 472 s on 16 vCPUs (AMD EPYC).", "r²SCAN+rVV10 potentials and edges of a bulk crystal in our DFT code, 2 runs (9 to 24 atoms): 6 to 10 s each on 16 vCPUs (AMD EPYC).", "HSE06 band edges of a bulk crystal in our DFT code (9 atoms): 6 s on 16 vCPUs (AMD EPYC).", "HSE06 band edges of a bulk crystal in our DFT code (24 atoms): 12 s on 60 vCPUs (AMD EPYC).", "r²SCAN+rVV10 relaxation of a slab in our DFT code, 3 runs (90 to 186 atoms): 51 to 572 s each on 16 vCPUs (AMD EPYC, Intel Xeon).", "r²SCAN+rVV10 single point of a slab in our DFT code, 3 runs (90 to 186 atoms): 19 to 113 s each on 16 vCPUs (AMD EPYC)."]}